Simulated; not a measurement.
{"material": "P3₁21 Se(10-10) on F-43m SiC(110)", "family": "junctions of semiconductors and insulators", "design": {"substrate": "SiC", "film": "Se", "fit": 1}, "method": "One abrupt interface between two stoichiometric slabs in vacuum, at 0 K, with the film strained to the substrate. Indices are on the axes of each space group's standard setting. Each crystal was relaxed beforehand in r²SCAN+rVV10 in VASP. The learned potential PET-MAD ranked its faces and endings, and with D3 chose the arrangement, and but for magnetic metals and some other magnets set the film's thinning and inner displacements and each slab's far face, which DFT holds as they are. r²SCAN+rVV10 in our DFT code (PAW, 480 eV, dipole correction) relaxed up to 6 Å on each side of the interface, and the same atoms of each slab alone, for up to three pairs of endings. The values are those of the pair with the highest work of separation less the cost of its two cuts, which is the potential's less what the bare slabs gain in DFT. Band edges are those of the unstrained bulk crystals in HSE06, plus any spin–orbit shift from r²SCAN in VASP, lined up by the atoms' potentials in each slab's middle, and followed to the interface along any field there.", "check_against_measurements": {"summary": "The valence offsets were compared with published measurements on 103 pairs, whatever face was measured, and the conduction offsets on 40, many of them derived from measured gaps. They were 0.91 and 0.93 eV off (root mean square). Half of the valence offsets were within 0.38 eV, but 19 missed by over 1 eV, and the worst by 3.9 eV. Sorted afterwards, those with a face that is said to be made neutral by a partly filled plane, or with a warning of a field, did no better than predicting no change, and those with a gap of over 6 eV were about 1.2 eV off. The work and the dipole are unchecked. About a fifth of the library was added after this comparison: most of its magnets, ordered alloys and semimetals, every crystal of over 24 atoms, and those with Pr, Nd or a noble gas.", "properties": {"valence offset": {"bar": "missed, with a mean error in a change of 0.92 eV, against a bar of 0.35 and 1.76 for predicting no change", "least_change_taken_as_resolved": "0.95 eV"}, "conduction offset": {"bar": "missed, with a mean error in a change of 0.70 eV, against a bar of 0.35 and 1.42 for predicting no change", "least_change_taken_as_resolved": "0.95 eV"}}}, "known_limit": "Our DFT code often warns that a k-mesh, which is shifted off Γ, lacks the crystal's symmetry. For 107 bulk crystals with that warning, the HSE06 gaps were within 0.1 eV of VASP's. Its effect on the slabs is untested.", "warnings": ["Nothing tests how far the two crystals would react in time, or whether this interface could be grown. Other faces, endings or oxygen contents can give very different values."], "caution": "Some of these results are doubtful; see the notes after them.", "substrate": {"formula": "SiC", "space_group": "F-43m", "lattice_lengths_A": [4.35, 4.35, 4.35], "face": "(110)", "cells_in_the_ending": 1, "outer_planes_before_relaxing": "SiC, SiC at 1.5 Å", "on_the_relaxed_bare_face": "each element's outermost atom lies at a depth of 0.0 Å for C and 0.2 Å for Si", "hse06_gap_eV": 2.22, "r2scan_rvv10_gap_without_spin_orbit_coupling_eV": 1.68, "spin_orbit_coupling_included": false, "bare_ionisation_energy_eV": 6.72, "bare_electron_affinity_eV": 4.49}, "film": {"formula": "Se", "space_group": "P3_121", "lattice_lengths_A": [4.312, 4.312, 5.031], "face": "(10-10)", "cells_in_the_ending": 1, "outer_planes_before_relaxing": "Se, Se at 0.9 Å, Se at 1.7 Å", "note": "The lattice lengths are the unstrained crystal's, and the bare levels the strained film's.", "hse06_gap_eV": 1.57, "r2scan_rvv10_gap_without_spin_orbit_coupling_eV": 1.09, "spin_orbit_coupling_included": true, "bare_ionisation_energy_eV": 5.44, "bare_electron_affinity_eV": 3.87}, "fit": "3 cells of Se(10-10) on 5 of SiC(110), with [1-210] along [001], in 66.9 Å² and 174 atoms; the film is strained by +1.9% and +0.9% in the plane and −1.6% along its normal", "values": {"valence_offset_eV": 0.7, "conduction_offset_eV": 0.05, "work_of_separation_J_per_m2": 1.31, "shortest_distance_across_A": 2.02, "interface_dipole_eV": -0.58, "alignment": "between types I and II, as the two conduction edges are nearly level"}, "standard_errors": {}, "definitions": {"valence_offset_eV": "The film's valence edge less the substrate's.", "conduction_offset_eV": "The film's conduction edge less the substrate's.", "work_of_separation_J_per_m2": "The energy to part the interface into two relaxed slabs, with the film still strained.", "shortest_distance_across_A": "The shortest distance between an atom of the substrate and one of the film.", "interface_dipole_eV": "How far joining raises the film's levels against the substrate's, from where a common vacuum level puts them."}, "search": ["the learned potential PET-MAD, with D3's dispersion, relaxed 32 placings, and has a work of separation of 1.34 J/m² for this one", "SiC ends, before relaxing and in one cell of its face, in SiC, SiC at 1.5 Å", "Se ends, before relaxing and in one cell of its face, in Se, Se at 0.9 Å, Se at 1.7 Å", "Se is chiral, and the search may have laid it in either hand"], "other_endings": [], "bonding": "shortest distance across 2.02 Å (Se–C, the film's atom first); contacts within 1.17 times their covalent radii and 0.7 Å of both atoms' shortest: Se–C 3.0 per nm² at 2.02–2.13 Å, Se–Si 7.5 per nm² at 2.35–2.62 Å", "structure": {"cell_A": [[0.0, 4.35, 0.0], [-15.381, 0.0, 0.0], [0.0, 0.0, 53.76]], "symbols": "Si C Si C Si C Si C Si C Si C Si C Si C Si C Si C Si C Si C Si C Si C Si C Si C Si C Si C Si C Si C Si C Si C Si C Si C Si C Si C Si C Si C Si C Si C Si C Si C Si C Si C Si C Si C Si C Si C Si C Si C Si C Si C Si C Si C Si C Si C Si C Si C Si C Si C Si C Si C Si C Si C Si C Si C Si C Si C Si C Si C Se Se Se Se Se Se Se Se Se Se Se Se Se Se Se Se Se Se Se Se Se Se Se Se Se Se Se Se Se Se Se Se Se Se Se Se Se Se Se Se Se Se Se Se Se Se Se Se Se Se Se Se Se Se", "substrate_atoms": 120, "positions_from_the_learned_potential_A": [[-10.77, 1.95, 7.64], [-12.31, 1.13, 7.4], [-12.31, 0.0, 8.87], [-10.77, 3.29, 8.91], [-10.77, 2.17, 10.48], [-12.31, 1.08, 10.45], [-12.31, 0.0, 11.99], [-10.77, 3.27, 12.0], [-10.77, 2.18, 13.53], [-12.3, 1.09, 13.53], [-12.3, 0.0, 15.07], [-10.77, 3.26, 15.07], [-10.77, 2.18, 16.61], [-12.3, 1.09, 16.61], [-12.3, 0.0, 18.15], [-10.77, 3.26, 18.15], [-10.76, 2.17, 19.69], [-12.3, 1.08, 19.67], [-12.3, 4.32, 21.2], [-10.76, 3.23, 21.23], [-10.77, 2.14, 22.8], [-12.3, 1.08, 22.7], [-12.33, 4.29, 24.17], [-10.84, 3.25, 24.27], [-7.69, 1.95, 7.64], [-9.23, 1.13, 7.4], [-9.23, 0.0, 8.87], [-7.69, 3.29, 8.91], [-7.69, 2.17, 10.48], [-9.23, 1.08, 10.45], [-9.23, 0.0, 11.99], [-7.69, 3.27, 12.0], [-7.69, 2.18, 13.53], [-9.23, 1.09, 13.53], [-9.23, 0.0, 15.07], [-7.69, 3.26, 15.07], [-7.69, 2.18, 16.61], [-9.23, 1.09, 16.61], [-9.23, 0.0, 18.15], [-7.69, 3.26, 18.15], [-7.7, 2.17, 19.68], [-9.23, 1.08, 19.71], [-9.24, 4.34, 21.26], [-7.7, 3.26, 21.22], [-7.7, 2.15, 22.73], [-9.21, 1.03, 22.87], [-9.26, 4.17, 24.45], [-7.61, 3.22, 24.27], [-4.62, 1.95, 7.64], [-6.15, 1.13, 7.4], [-6.15, 0.0, 8.87], [-4.62, 3.29, 8.91], [-4.62, 2.17, 10.48], [-6.15, 1.08, 10.45], [-6.15, 0.0, 11.99], [-4.62, 3.27, 12.0], [-4.61, 2.18, 13.53], [-6.15, 1.09, 13.53], [-6.15, 0.0, 15.07], [-4.61, 3.26, 15.07], [-4.61, 2.18, 16.61], [-6.15, 1.09, 16.61], [-6.15, 0.0, 18.15], [-4.61, 3.26, 18.15], [-4.61, 2.18, 19.68], [-6.15, 1.1, 19.67], [-6.15, 0.01, 21.19], [-4.61, 3.29, 21.19], [-4.62, 2.25, 22.77], [-6.14, 1.13, 22.69], [-6.15, 0.06, 24.21], [-4.6, 3.43, 24.22], [-1.54, 1.95, 7.64], [-3.08, 1.13, 7.4], [-3.08, 0.0, 8.87], [-1.54, 3.29, 8.91], [-1.54, 2.17, 10.48], [-3.08, 1.08, 10.45], [-3.08, 0.0, 11.99], [-1.54, 3.27, 12.0], [-1.54, 2.18, 13.53], [-3.08, 1.09, 13.53], [-3.08, 0.0, 15.07], [-1.54, 3.26, 15.07], [-1.54, 2.18, 16.61], [-3.08, 1.09, 16.61], [-3.08, 0.0, 18.15], [-1.54, 3.26, 18.15], [-1.53, 2.18, 19.69], [-3.07, 1.1, 19.67], [-3.08, 0.02, 21.2], [-1.54, 3.28, 21.22], [-1.54, 2.2, 22.78], [-3.08, 1.17, 22.72], [-3.07, 0.03, 24.17], [-1.6, 3.31, 24.28], [-13.85, 1.95, 7.64], [-0.0, 1.13, 7.4], [-0.0, 0.0, 8.87], [-13.84, 3.29, 8.91], [-13.84, 2.17, 10.48], [-0.0, 1.08, 10.45], [-0.0, 0.0, 11.99], [-13.84, 3.27, 12.0], [-13.84, 2.18, 13.53], [0.0, 1.09, 13.53], [-15.38, 0.0, 15.07], [-13.84, 3.26, 15.07], [-13.84, 2.18, 16.61], [-15.38, 1.09, 16.61], [0.0, 0.0, 18.15], [-13.84, 3.26, 18.15], [-13.84, 2.17, 19.68], [-0.0, 1.09, 19.69], [-15.38, 4.35, 21.24], [-13.85, 3.25, 21.2], [-13.84, 2.15, 22.75], [-0.01, 1.08, 22.82], [-15.36, 4.17, 24.29], [-13.81, 3.25, 24.2], [-1.34, 3.47, 46.36], [-14.99, 2.07, 45.59], [-13.3, 3.51, 44.69], [-1.31, 1.32, 42.58], [-14.98, 4.25, 41.74], [-13.25, 1.34, 40.91], [-1.29, 3.52, 38.92], [-14.98, 2.07, 38.07], [-13.25, 3.51, 37.23], [-1.29, 1.34, 35.24], [-14.98, 4.25, 34.39], [-13.25, 1.34, 33.55], [-1.29, 3.52, 31.56], [-14.96, 2.04, 30.72], [-13.25, 3.43, 29.89], [-1.14, 1.57, 27.61], [-14.82, 0.38, 26.55], [-12.53, 1.69, 25.86], [-11.59, 3.47, 46.36], [-9.86, 2.07, 45.59], [-8.18, 3.51, 44.69], [-11.56, 1.32, 42.58], [-9.85, 4.25, 41.74], [-8.13, 1.34, 40.91], [-11.55, 3.52, 38.92], [-9.85, 2.07, 38.07], [-8.13, 3.51, 37.23], [-11.55, 1.34, 35.24], [-9.85, 4.25, 34.39], [-8.13, 1.34, 33.55], [-11.55, 3.52, 31.56], [-9.86, 2.12, 30.64], [-8.14, 3.6, 29.94], [-11.41, 0.18, 27.45], [-9.22, 0.79, 26.59], [-6.94, 1.88, 25.64], [-6.47, 3.47, 46.36], [-4.74, 2.07, 45.59], [-3.05, 3.51, 44.69], [-6.43, 1.32, 42.58], [-4.73, 4.25, 41.74], [-3.0, 1.34, 40.91], [-6.42, 3.52, 38.92], [-4.73, 2.07, 38.07], [-3.0, 3.51, 37.23], [-6.42, 1.34, 35.24], [-4.73, 4.25, 34.39], [-3.0, 1.34, 33.55], [-6.42, 3.52, 31.56], [-4.61, 2.1, 30.64], [-2.82, 3.66, 29.8], [-5.82, 1.76, 28.55], [-4.54, 0.32, 27.3], [-2.94, 1.9, 25.91]], "relaxed_positions_A": [[-10.77, 1.95, 7.64], [-12.31, 1.13, 7.4], [-12.31, 0.0, 8.87], [-10.77, 3.29, 8.91], [-10.77, 2.17, 10.48], [-12.31, 1.08, 10.45], [-12.31, 0.0, 11.99], [-10.77, 3.27, 12.0], [-10.77, 2.18, 13.53], [-12.3, 1.09, 13.53], [-12.3, 0.0, 15.07], [-10.77, 3.26, 15.07], [-10.77, 2.18, 16.61], [-12.3, 1.09, 16.61], [-12.3, 0.0, 18.15], [-10.77, 3.26, 18.15], [-10.76, 2.17, 19.69], [-12.3, 1.08, 19.68], [-12.3, 4.32, 21.21], [-10.75, 3.23, 21.24], [-10.77, 2.14, 22.82], [-12.3, 1.08, 22.71], [-12.33, 4.32, 24.2], [-10.84, 3.24, 24.31], [-7.69, 1.95, 7.64], [-9.23, 1.13, 7.4], [-9.23, 0.0, 8.87], [-7.69, 3.29, 8.91], [-7.69, 2.17, 10.48], [-9.23, 1.08, 10.45], [-9.23, 0.0, 11.99], [-7.69, 3.27, 12.0], [-7.69, 2.18, 13.53], [-9.23, 1.09, 13.53], [-9.23, 0.0, 15.07], [-7.69, 3.26, 15.07], [-7.69, 2.18, 16.61], [-9.23, 1.09, 16.61], [-9.23, 0.0, 18.15], [-7.69, 3.26, 18.15], [-7.7, 2.18, 19.69], [-9.23, 1.08, 19.71], [-9.24, 4.34, 21.27], [-7.7, 3.26, 21.23], [-7.69, 2.15, 22.75], [-9.22, 1.02, 22.89], [-9.24, 4.16, 24.49], [-7.59, 3.2, 24.29], [-4.62, 1.95, 7.64], [-6.15, 1.13, 7.4], [-6.15, 0.0, 8.87], [-4.62, 3.29, 8.91], [-4.62, 2.17, 10.48], [-6.15, 1.08, 10.45], [-6.15, 0.0, 11.99], [-4.62, 3.27, 12.0], [-4.61, 2.18, 13.53], [-6.15, 1.09, 13.53], [-6.15, 0.0, 15.07], [-4.61, 3.26, 15.07], [-4.61, 2.18, 16.61], [-6.15, 1.09, 16.61], [-6.15, 0.0, 18.15], [-4.61, 3.26, 18.15], [-4.62, 2.18, 19.68], [-6.16, 1.1, 19.67], [-6.15, 0.01, 21.2], [-4.61, 3.29, 21.19], [-4.62, 2.27, 22.76], [-6.13, 1.14, 22.7], [-6.16, 0.06, 24.22], [-4.58, 3.45, 24.24], [-1.54, 1.95, 7.64], [-3.08, 1.13, 7.4], [-3.08, 0.0, 8.87], [-1.54, 3.29, 8.91], [-1.54, 2.17, 10.48], [-3.08, 1.08, 10.45], [-3.08, 0.0, 11.99], [-1.54, 3.27, 12.0], [-1.54, 2.18, 13.53], [-3.08, 1.09, 13.53], [-3.08, 0.0, 15.07], [-1.54, 3.26, 15.07], [-1.54, 2.18, 16.61], [-3.08, 1.09, 16.61], [-3.08, 0.0, 18.15], [-1.54, 3.26, 18.15], [-1.53, 2.18, 19.69], [-3.07, 1.1, 19.67], [-3.08, 0.03, 21.19], [-1.53, 3.29, 21.23], [-1.53, 2.2, 22.76], [-3.08, 1.19, 22.69], [-3.09, 0.1, 24.15], [-1.65, 3.29, 24.33], [-13.85, 1.95, 7.64], [-0.0, 1.13, 7.4], [-0.0, 0.0, 8.87], [-13.84, 3.29, 8.91], [-13.84, 2.17, 10.48], [-0.0, 1.08, 10.45], [-0.0, 0.0, 11.99], [-13.84, 3.27, 12.0], [-13.84, 2.18, 13.53], [0.0, 1.09, 13.53], [-15.38, 0.0, 15.07], [-13.84, 3.26, 15.07], [-13.84, 2.18, 16.61], [-15.38, 1.09, 16.61], [0.0, 0.0, 18.15], [-13.84, 3.26, 18.15], [-13.84, 2.17, 19.69], [0.0, 1.09, 19.7], [-15.37, 4.35, 21.25], [-13.85, 3.24, 21.23], [-13.83, 2.15, 22.78], [-0.03, 1.06, 22.87], [-15.34, 4.17, 24.37], [-13.79, 3.24, 24.25], [-1.42, 3.42, 46.33], [-15.06, 2.03, 45.56], [-13.38, 3.47, 44.66], [-1.38, 1.28, 42.55], [-15.06, 4.2, 41.71], [-13.33, 1.3, 40.88], [-1.37, 3.48, 38.88], [-15.06, 2.03, 38.03], [-13.33, 3.47, 37.2], [-1.37, 1.3, 35.21], [-15.06, 4.2, 34.36], [-13.33, 1.3, 33.52], [-1.37, 3.48, 31.53], [-15.04, 2.01, 30.74], [-13.31, 3.39, 29.83], [-1.11, 1.59, 27.61], [-14.79, 0.36, 26.6], [-12.46, 1.75, 25.87], [-11.67, 3.42, 46.33], [-9.94, 2.03, 45.56], [-8.25, 3.47, 44.66], [-11.64, 1.28, 42.55], [-9.93, 4.2, 41.71], [-8.2, 1.3, 40.88], [-11.62, 3.48, 38.88], [-9.93, 2.03, 38.03], [-8.2, 3.47, 37.2], [-11.62, 1.3, 35.21], [-9.93, 4.2, 34.36], [-8.2, 1.3, 33.52], [-11.62, 3.48, 31.53], [-9.91, 2.06, 30.68], [-8.21, 3.55, 29.89], [-11.38, 0.19, 27.51], [-9.17, 0.82, 26.61], [-6.89, 1.9, 25.68], [-6.54, 3.42, 46.33], [-4.81, 2.03, 45.56], [-3.12, 3.47, 44.66], [-6.51, 1.28, 42.55], [-4.8, 4.2, 41.71], [-3.07, 1.3, 40.88], [-6.49, 3.48, 38.88], [-4.8, 2.03, 38.03], [-3.07, 3.47, 37.2], [-6.49, 1.3, 35.21], [-4.8, 4.2, 34.36], [-3.07, 1.3, 33.52], [-6.49, 3.48, 31.53], [-4.68, 2.11, 30.61], [-2.96, 3.64, 29.68], [-6.03, 1.37, 28.68], [-4.63, 0.1, 27.43], [-2.72, 2.13, 25.76]], "largest_force_eV_per_A": 0.051}, "notes_on_the_results": {"warnings": ["The joined cell has rearranged, moving an atom of Se in Se by 1.5 Å, and another search could end elsewhere.", "The crystals have begun to react or mix, and the values include that. These atoms have lost at least half of their shortest bonds to their own crystal, and are bonded to the other: 2 Se of Se (from Se to C)."]}, "run_times": ["structure search with the learned potential PET-MAD and D3 (174 atoms): 570 s on 16 vCPUs (AMD EPYC).", "r²SCAN+rVV10 potentials and edges of a bulk crystal in our DFT code, 2 runs (2 to 3 atoms): 6 to 14 s each on 16 vCPUs (Intel Xeon).", "HSE06 band edges of a bulk crystal in our DFT code, 2 runs (2 to 3 atoms): 8 to 12 s each on 16 vCPUs (AMD EPYC, Intel Xeon).", "r²SCAN+rVV10 relaxation of a slab in our DFT code, 4 runs (54 to 174 atoms): 90 to 3,723 s each on 16 vCPUs (Intel Xeon).", "r²SCAN+rVV10 single point of a slab in our DFT code, 3 runs (54 to 174 atoms): 33 to 1,005 s each on 16 vCPUs (AMD EPYC, Intel Xeon)."]}